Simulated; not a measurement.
{"series": "Diffusion of P along grain boundaries of Cu (fcc)", "what_changes": "the boundary", "about": "These values are gathered from the members' own records, and the series may have further members that aren't given here. A pair of members is compared in the methods that have both. The methods disagree on it if two put it in opposite orders, each by more than any stated margin, and it's otherwise too close to tell if one is within that margin. Signs are counted likewise. A percentage is null where the mean size is within the margin. Agreement between methods doesn't show that they're right.", "quantities": [{"quantity": "activation energy in the easiest direction, in eV", "methods_and_checks": ["r²SCAN forms and saddles in the DFT code, from a learned potential's search, with the other methods as single points on those structures, scaled to their own lattices. They're at 0 K, with one defect in a small periodic cell. Each activation energy counts from the lowest state in its own cell, so a boundary that binds the mover can have a higher one than the crystal and still carry more. H, B, C, N and O were made to travel only as interstitials. This sort missed its lab check, of activation energies in metals. Differences between guests in one metal were off by 0.41 eV, or 148% of their measured size. Differences between metals' self-diffusion were off by 0.50 eV, or 54% of their measured size. Most guests' measurements are of the triple product, which includes segregation, and were compared with the route's top over the guest in the perfect crystal. The median of three of our higher-energy boundaries stood for a polycrystal. Each was taken in its easiest direction, though a real polycrystal needs the harder ones too."], "members": [{"member": "Σ3 (111)[1-10] symmetric tilt boundary", "r²SCAN": 1.48, "PBEsol": 1.61, "RPBE": 1.28}, {"member": "Σ11 (113)[1-10] symmetric tilt boundary", "r²SCAN": 1.33, "PBEsol": 1.43, "RPBE": 1.16}, {"member": "Σ3 (112)[1-10] symmetric tilt boundary", "note": "For P in place of Cu, with one Cu vacancy, at the boundary: in this narrow cell it can travel through its periodic image, by a closed row of displaced atoms or by leaving a part of itself behind, which is no lone defect's route. Such forms, and the hops whose proposed paths do so, were set aside. For P as an interstitial, or on a site beside an interstitial Cu atom, at the boundary: in its lowest form the two sides have sheared by 0.5 Å, which one defect couldn't do to a wide boundary, so its energy depends on the cell's coverage.", "r²SCAN": 1.09, "PBEsol": 1.17, "RPBE": 0.88}, {"member": "Σ9 (114)[1-10] symmetric tilt boundary", "r²SCAN": 1.21, "PBEsol": 1.34, "RPBE": 1.04}, {"member": "Σ9 (111)/(-1-15)[1-10] asymmetric tilt boundary", "note": "For P as an interstitial, or on a site beside an interstitial Cu atom, at the boundary: in this narrow cell it can travel through its periodic image, by a closed row of displaced atoms or by leaving a part of itself behind, which is no lone defect's route. Such forms, and the hops whose proposed paths do so, were set aside, though one such form lies 0.14 eV lower in r²SCAN, at the relaxations' settings. ", "r²SCAN": 0.82, "PBEsol": 0.85, "RPBE": 0.66}, {"member": "Σ27 (115)[1-10] symmetric tilt boundary", "r²SCAN": 1.1, "PBEsol": 1.2, "RPBE": 0.93}, {"member": "Σ11 (332)[1-10] symmetric tilt boundary", "r²SCAN": 0.78, "PBEsol": 0.82, "RPBE": 0.64}, {"member": "Σ5 (001) twist boundary", "r²SCAN": 0.66, "PBEsol": 0.7, "RPBE": 0.5}, {"member": "Σ13 (320)[001] symmetric tilt boundary", "note": "For P in place of Cu, with one Cu vacancy, at the boundary: at its highest point along [001] the two sides have sheared by 0.5 Å, which one defect couldn't do to a wide boundary, so that barrier may depend on the cell's width. For P as an interstitial, or on a site beside an interstitial Cu atom, at the boundary: in this narrow cell it can travel through its periodic image, by a closed row of displaced atoms or by leaving a part of itself behind, which is no lone defect's route. Such forms, and the hops whose proposed paths do so, were set aside. ", "r²SCAN": 1.04, "PBEsol": 1.05, "RPBE": 0.89}, {"member": "Σ9 (221)[1-10] symmetric tilt boundary", "r²SCAN": 0.85, "PBEsol": 0.94, "RPBE": 0.69}, {"member": "Σ19 (331)[1-10] symmetric tilt boundary", "r²SCAN": 0.57, "PBEsol": 0.58, "RPBE": 0.49}, {"member": "Σ13 (431)[-111] symmetric tilt boundary", "r²SCAN": 1.29, "PBEsol": 1.35, "RPBE": 1.13}, {"member": "Σ13 (510)[001] symmetric tilt boundary", "note": "For P as an interstitial, or on a site beside an interstitial Cu atom, at the boundary: in this narrow cell it can travel through its periodic image, by a closed row of displaced atoms or by leaving a part of itself behind, which is no lone defect's route. Such forms, and the hops whose proposed paths do so, were set aside. ", "r²SCAN": 0.55, "PBEsol": 0.51, "RPBE": 0.48}, {"member": "Σ7 (321)[-111] symmetric tilt boundary", "r²SCAN": 1.28, "PBEsol": 1.33, "RPBE": 1.14}, {"member": "Σ5 (310)[001] symmetric tilt boundary", "r²SCAN": 0.63, "PBEsol": 0.59, "RPBE": 0.52}, {"member": "Σ17 (410)[001] symmetric tilt boundary", "r²SCAN": 0.61, "PBEsol": 0.56, "RPBE": 0.49}, {"member": "Σ5 (210)[001] symmetric tilt boundary", "r²SCAN": 0.91, "PBEsol": 0.89, "RPBE": 0.79}], "agreement": {"margin": 0.05, "all methods": {"on_each_member's_sign": {"agree": 17, "disagree": 0}, "on_each_pair's_order": {"agree": 113, "disagree": 0, "too_close_to_tell": 23}}, "PBEsol against r²SCAN": {"on_each_member's_sign": {"agree": 17, "disagree": 0}, "on_each_pair's_order": {"agree": 118, "disagree": 0, "too_close_to_tell": 18}, "mean_difference": 0.0424, "mean_absolute_difference_as_percent_of_the_mean_size": 6.3, "mean_absolute_difference_in_changes_between_members_as_percent_of_their_mean_size": 19.5}, "RPBE against r²SCAN": {"on_each_member's_sign": {"agree": 17, "disagree": 0}, "on_each_pair's_order": {"agree": 117, "disagree": 0, "too_close_to_tell": 19}, "mean_difference": -0.146, "mean_absolute_difference_as_percent_of_the_mean_size": 15.4, "mean_absolute_difference_in_changes_between_members_as_percent_of_their_mean_size": 12.0}}}, {"quantity": "segregation energy of the lowest state, in eV (negative where it's bound)", "methods_and_checks": ["r²SCAN forms and saddles in the DFT code, from a learned potential's search, with the other methods as single points on those structures, scaled to their own lattices. They're at 0 K, with one defect in a small periodic cell. Each activation energy counts from the lowest state in its own cell, so a boundary that binds the mover can have a higher one than the crystal and still carry more. H, B, C, N and O were made to travel only as interstitials. This sort missed its lab check, of activation energies in metals. Differences between guests in one metal were off by 0.41 eV, or 148% of their measured size. Differences between metals' self-diffusion were off by 0.50 eV, or 54% of their measured size. Most guests' measurements are of the triple product, which includes segregation, and were compared with the route's top over the guest in the perfect crystal. The median of three of our higher-energy boundaries stood for a polycrystal. Each was taken in its easiest direction, though a real polycrystal needs the harder ones too."], "members": [{"member": "Σ3 (111)[1-10] symmetric tilt boundary", "r²SCAN": -0.03, "PBEsol": -0.03, "RPBE": -0.02}, {"member": "Σ11 (113)[1-10] symmetric tilt boundary", "r²SCAN": -0.24, "PBEsol": -0.23, "RPBE": -0.2}, {"member": "Σ3 (112)[1-10] symmetric tilt boundary", "note": "For P in place of Cu, with one Cu vacancy, at the boundary: in this narrow cell it can travel through its periodic image, by a closed row of displaced atoms or by leaving a part of itself behind, which is no lone defect's route. Such forms, and the hops whose proposed paths do so, were set aside. For P as an interstitial, or on a site beside an interstitial Cu atom, at the boundary: in its lowest form the two sides have sheared by 0.5 Å, which one defect couldn't do to a wide boundary, so its energy depends on the cell's coverage.", "r²SCAN": -0.34, "PBEsol": -0.33, "RPBE": -0.3}, {"member": "Σ9 (114)[1-10] symmetric tilt boundary", "r²SCAN": -0.38, "PBEsol": -0.37, "RPBE": -0.32}, {"member": "Σ9 (111)/(-1-15)[1-10] asymmetric tilt boundary", "note": "For P as an interstitial, or on a site beside an interstitial Cu atom, at the boundary: in this narrow cell it can travel through its periodic image, by a closed row of displaced atoms or by leaving a part of itself behind, which is no lone defect's route. Such forms, and the hops whose proposed paths do so, were set aside, though one such form lies 0.14 eV lower in r²SCAN, at the relaxations' settings. ", "r²SCAN": -0.5, "PBEsol": -0.47, "RPBE": -0.44}, {"member": "Σ27 (115)[1-10] symmetric tilt boundary", "r²SCAN": -0.28, "PBEsol": -0.27, "RPBE": -0.23}, {"member": "Σ11 (332)[1-10] symmetric tilt boundary", "r²SCAN": -0.57, "PBEsol": -0.54, "RPBE": -0.51}, {"member": "Σ5 (001) twist boundary", "r²SCAN": -0.5, "PBEsol": -0.46, "RPBE": -0.44}, {"member": "Σ13 (320)[001] symmetric tilt boundary", "note": "For P in place of Cu, with one Cu vacancy, at the boundary: at its highest point along [001] the two sides have sheared by 0.5 Å, which one defect couldn't do to a wide boundary, so that barrier may depend on the cell's width. For P as an interstitial, or on a site beside an interstitial Cu atom, at the boundary: in this narrow cell it can travel through its periodic image, by a closed row of displaced atoms or by leaving a part of itself behind, which is no lone defect's route. Such forms, and the hops whose proposed paths do so, were set aside. ", "r²SCAN": -0.8, "PBEsol": -0.77, "RPBE": -0.73}, {"member": "Σ9 (221)[1-10] symmetric tilt boundary", "r²SCAN": -0.6, "PBEsol": -0.57, "RPBE": -0.51}, {"member": "Σ19 (331)[1-10] symmetric tilt boundary", "r²SCAN": -0.53, "PBEsol": -0.5, "RPBE": -0.51}, {"member": "Σ13 (431)[-111] symmetric tilt boundary", "r²SCAN": -0.87, "PBEsol": -0.83, "RPBE": -0.77}, {"member": "Σ13 (510)[001] symmetric tilt boundary", "note": "For P as an interstitial, or on a site beside an interstitial Cu atom, at the boundary: in this narrow cell it can travel through its periodic image, by a closed row of displaced atoms or by leaving a part of itself behind, which is no lone defect's route. Such forms, and the hops whose proposed paths do so, were set aside. ", "r²SCAN": -0.81, "PBEsol": -0.74, "RPBE": -0.73}, {"member": "Σ7 (321)[-111] symmetric tilt boundary", "r²SCAN": -0.9, "PBEsol": -0.85, "RPBE": -0.79}, {"member": "Σ5 (310)[001] symmetric tilt boundary", "r²SCAN": -0.77, "PBEsol": -0.7, "RPBE": -0.65}, {"member": "Σ17 (410)[001] symmetric tilt boundary", "r²SCAN": -0.79, "PBEsol": -0.72, "RPBE": -0.67}, {"member": "Σ5 (210)[001] symmetric tilt boundary", "r²SCAN": -0.9, "PBEsol": -0.85, "RPBE": -0.79}], "agreement": {"margin": 0.05, "all methods": {"on_each_member's_sign": {"agree": 16, "disagree": 0, "too_close_to_tell": 1}, "on_each_pair's_order": {"agree": 117, "disagree": 0, "too_close_to_tell": 19}}, "PBEsol against r²SCAN": {"on_each_member's_sign": {"agree": 16, "disagree": 0, "too_close_to_tell": 1}, "on_each_pair's_order": {"agree": 120, "disagree": 0, "too_close_to_tell": 16}, "mean_difference": 0.0341, "mean_absolute_difference_as_percent_of_the_mean_size": 5.9, "mean_absolute_difference_in_changes_between_members_as_percent_of_their_mean_size": 8.5}, "RPBE against r²SCAN": {"on_each_member's_sign": {"agree": 16, "disagree": 0, "too_close_to_tell": 1}, "on_each_pair's_order": {"agree": 117, "disagree": 0, "too_close_to_tell": 19}, "mean_difference": 0.0706, "mean_absolute_difference_as_percent_of_the_mean_size": 12.2, "mean_absolute_difference_in_changes_between_members_as_percent_of_their_mean_size": 13.0}}}, {"quantity": "activation energy in the easiest direction less the perfect crystal's, in eV", "methods_and_checks": ["r²SCAN forms and saddles in the DFT code, from a learned potential's search, with the other methods as single points on those structures, scaled to their own lattices. They're at 0 K, with one defect in a small periodic cell. Each activation energy counts from the lowest state in its own cell, so a boundary that binds the mover can have a higher one than the crystal and still carry more. H, B, C, N and O were made to travel only as interstitials. This sort missed its lab check, of activation energies in metals. Differences between guests in one metal were off by 0.41 eV, or 148% of their measured size. Differences between metals' self-diffusion were off by 0.50 eV, or 54% of their measured size. Most guests' measurements are of the triple product, which includes segregation, and were compared with the route's top over the guest in the perfect crystal. The median of three of our higher-energy boundaries stood for a polycrystal. Each was taken in its easiest direction, though a real polycrystal needs the harder ones too."], "members": [{"member": "Σ3 (111)[1-10] symmetric tilt boundary", "r²SCAN": -0.02, "PBEsol": -0.03, "RPBE": -0.01}, {"member": "Σ11 (113)[1-10] symmetric tilt boundary", "r²SCAN": -0.18, "PBEsol": -0.21, "RPBE": -0.13}, {"member": "Σ3 (112)[1-10] symmetric tilt boundary", "note": "For P in place of Cu, with one Cu vacancy, at the boundary: in this narrow cell it can travel through its periodic image, by a closed row of displaced atoms or by leaving a part of itself behind, which is no lone defect's route. Such forms, and the hops whose proposed paths do so, were set aside. For P as an interstitial, or on a site beside an interstitial Cu atom, at the boundary: in its lowest form the two sides have sheared by 0.5 Å, which one defect couldn't do to a wide boundary, so its energy depends on the cell's coverage.", "r²SCAN": -0.42, "PBEsol": -0.46, "RPBE": -0.41}, {"member": "Σ9 (114)[1-10] symmetric tilt boundary", "r²SCAN": -0.29, "PBEsol": -0.3, "RPBE": -0.25}, {"member": "Σ9 (111)/(-1-15)[1-10] asymmetric tilt boundary", "note": "For P as an interstitial, or on a site beside an interstitial Cu atom, at the boundary: in this narrow cell it can travel through its periodic image, by a closed row of displaced atoms or by leaving a part of itself behind, which is no lone defect's route. Such forms, and the hops whose proposed paths do so, were set aside, though one such form lies 0.14 eV lower in r²SCAN, at the relaxations' settings. ", "r²SCAN": -0.68, "PBEsol": -0.79, "RPBE": -0.63}, {"member": "Σ27 (115)[1-10] symmetric tilt boundary", "r²SCAN": -0.4, "PBEsol": -0.44, "RPBE": -0.36}, {"member": "Σ11 (332)[1-10] symmetric tilt boundary", "r²SCAN": -0.72, "PBEsol": -0.82, "RPBE": -0.65}, {"member": "Σ5 (001) twist boundary", "r²SCAN": -0.85, "PBEsol": -0.94, "RPBE": -0.79}, {"member": "Σ13 (320)[001] symmetric tilt boundary", "note": "For P in place of Cu, with one Cu vacancy, at the boundary: at its highest point along [001] the two sides have sheared by 0.5 Å, which one defect couldn't do to a wide boundary, so that barrier may depend on the cell's width. For P as an interstitial, or on a site beside an interstitial Cu atom, at the boundary: in this narrow cell it can travel through its periodic image, by a closed row of displaced atoms or by leaving a part of itself behind, which is no lone defect's route. Such forms, and the hops whose proposed paths do so, were set aside. ", "r²SCAN": -0.47, "PBEsol": -0.59, "RPBE": -0.4}, {"member": "Σ9 (221)[1-10] symmetric tilt boundary", "r²SCAN": -0.66, "PBEsol": -0.7, "RPBE": -0.6}, {"member": "Σ19 (331)[1-10] symmetric tilt boundary", "r²SCAN": -0.93, "PBEsol": -1.05, "RPBE": -0.8}, {"member": "Σ13 (431)[-111] symmetric tilt boundary", "r²SCAN": -0.21, "PBEsol": -0.29, "RPBE": -0.17}, {"member": "Σ13 (510)[001] symmetric tilt boundary", "note": "For P as an interstitial, or on a site beside an interstitial Cu atom, at the boundary: in this narrow cell it can travel through its periodic image, by a closed row of displaced atoms or by leaving a part of itself behind, which is no lone defect's route. Such forms, and the hops whose proposed paths do so, were set aside. ", "r²SCAN": -0.95, "PBEsol": -1.13, "RPBE": -0.81}, {"member": "Σ7 (321)[-111] symmetric tilt boundary", "r²SCAN": -0.22, "PBEsol": -0.3, "RPBE": -0.15}, {"member": "Σ5 (310)[001] symmetric tilt boundary", "r²SCAN": -0.87, "PBEsol": -1.05, "RPBE": -0.77}, {"member": "Σ17 (410)[001] symmetric tilt boundary", "r²SCAN": -0.9, "PBEsol": -1.08, "RPBE": -0.8}, {"member": "Σ5 (210)[001] symmetric tilt boundary", "r²SCAN": -0.6, "PBEsol": -0.75, "RPBE": -0.5}], "agreement": {"margin": 0.05, "all methods": {"on_each_member's_sign": {"agree": 16, "disagree": 0, "too_close_to_tell": 1}, "on_each_pair's_order": {"agree": 113, "disagree": 0, "too_close_to_tell": 23}}, "PBEsol against r²SCAN": {"on_each_member's_sign": {"agree": 16, "disagree": 0, "too_close_to_tell": 1}, "on_each_pair's_order": {"agree": 118, "disagree": 0, "too_close_to_tell": 18}, "mean_difference": -0.0918, "mean_absolute_difference_as_percent_of_the_mean_size": 16.6, "mean_absolute_difference_in_changes_between_members_as_percent_of_their_mean_size": 19.3}, "RPBE against r²SCAN": {"on_each_member's_sign": {"agree": 16, "disagree": 0, "too_close_to_tell": 1}, "on_each_pair's_order": {"agree": 117, "disagree": 0, "too_close_to_tell": 19}, "mean_difference": 0.0671, "mean_absolute_difference_as_percent_of_the_mean_size": 12.2, "mean_absolute_difference_in_changes_between_members_as_percent_of_their_mean_size": 12.0}}}, {"quantity": "activation energy of that mover's dilute flux in the easiest direction less the perfect crystal's, in eV (with the segregation energy counted)", "methods_and_checks": ["r²SCAN forms and saddles in the DFT code, from a learned potential's search, with the other methods as single points on those structures, scaled to their own lattices. They're at 0 K, with one defect in a small periodic cell. Each activation energy counts from the lowest state in its own cell, so a boundary that binds the mover can have a higher one than the crystal and still carry more. H, B, C, N and O were made to travel only as interstitials. This sort missed its lab check, of activation energies in metals. Differences between guests in one metal were off by 0.41 eV, or 148% of their measured size. Differences between metals' self-diffusion were off by 0.50 eV, or 54% of their measured size. Most guests' measurements are of the triple product, which includes segregation, and were compared with the route's top over the guest in the perfect crystal. The median of three of our higher-energy boundaries stood for a polycrystal. Each was taken in its easiest direction, though a real polycrystal needs the harder ones too."], "members": [{"member": "Σ3 (111)[1-10] symmetric tilt boundary", "r²SCAN": -0.05, "PBEsol": -0.06, "RPBE": -0.03}, {"member": "Σ11 (113)[1-10] symmetric tilt boundary", "r²SCAN": -0.42, "PBEsol": -0.44, "RPBE": -0.33}, {"member": "Σ3 (112)[1-10] symmetric tilt boundary", "note": "For P in place of Cu, with one Cu vacancy, at the boundary: in this narrow cell it can travel through its periodic image, by a closed row of displaced atoms or by leaving a part of itself behind, which is no lone defect's route. Such forms, and the hops whose proposed paths do so, were set aside. For P as an interstitial, or on a site beside an interstitial Cu atom, at the boundary: in its lowest form the two sides have sheared by 0.5 Å, which one defect couldn't do to a wide boundary, so its energy depends on the cell's coverage.", "r²SCAN": -0.76, "PBEsol": -0.79, "RPBE": -0.71}, {"member": "Σ9 (114)[1-10] symmetric tilt boundary", "r²SCAN": -0.67, "PBEsol": -0.67, "RPBE": -0.57}, {"member": "Σ9 (111)/(-1-15)[1-10] asymmetric tilt boundary", "note": "For P as an interstitial, or on a site beside an interstitial Cu atom, at the boundary: in this narrow cell it can travel through its periodic image, by a closed row of displaced atoms or by leaving a part of itself behind, which is no lone defect's route. Such forms, and the hops whose proposed paths do so, were set aside, though one such form lies 0.14 eV lower in r²SCAN, at the relaxations' settings. ", "r²SCAN": -1.19, "PBEsol": -1.26, "RPBE": -1.07}, {"member": "Σ27 (115)[1-10] symmetric tilt boundary", "r²SCAN": -0.68, "PBEsol": -0.71, "RPBE": -0.6}, {"member": "Σ11 (332)[1-10] symmetric tilt boundary", "r²SCAN": -1.29, "PBEsol": -1.37, "RPBE": -1.16}, {"member": "Σ5 (001) twist boundary", "r²SCAN": -1.35, "PBEsol": -1.4, "RPBE": -1.23}, {"member": "Σ13 (320)[001] symmetric tilt boundary", "note": "For P in place of Cu, with one Cu vacancy, at the boundary: at its highest point along [001] the two sides have sheared by 0.5 Å, which one defect couldn't do to a wide boundary, so that barrier may depend on the cell's width. For P as an interstitial, or on a site beside an interstitial Cu atom, at the boundary: in this narrow cell it can travel through its periodic image, by a closed row of displaced atoms or by leaving a part of itself behind, which is no lone defect's route. Such forms, and the hops whose proposed paths do so, were set aside. ", "r²SCAN": -1.26, "PBEsol": -1.36, "RPBE": -1.13}, {"member": "Σ9 (221)[1-10] symmetric tilt boundary", "r²SCAN": -1.26, "PBEsol": -1.27, "RPBE": -1.11}, {"member": "Σ19 (331)[1-10] symmetric tilt boundary", "r²SCAN": -1.46, "PBEsol": -1.55, "RPBE": -1.31}, {"member": "Σ13 (431)[-111] symmetric tilt boundary", "r²SCAN": -1.08, "PBEsol": -1.12, "RPBE": -0.94}, {"member": "Σ13 (510)[001] symmetric tilt boundary", "note": "For P as an interstitial, or on a site beside an interstitial Cu atom, at the boundary: in this narrow cell it can travel through its periodic image, by a closed row of displaced atoms or by leaving a part of itself behind, which is no lone defect's route. Such forms, and the hops whose proposed paths do so, were set aside. ", "r²SCAN": -1.77, "PBEsol": -1.87, "RPBE": -1.54}, {"member": "Σ7 (321)[-111] symmetric tilt boundary", "r²SCAN": -1.12, "PBEsol": -1.16, "RPBE": -0.94}, {"member": "Σ5 (310)[001] symmetric tilt boundary", "r²SCAN": -1.64, "PBEsol": -1.75, "RPBE": -1.42}, {"member": "Σ17 (410)[001] symmetric tilt boundary", "r²SCAN": -1.69, "PBEsol": -1.8, "RPBE": -1.48}, {"member": "Σ5 (210)[001] symmetric tilt boundary", "r²SCAN": -1.5, "PBEsol": -1.6, "RPBE": -1.3}], "agreement": {"margin": 0.05, "all methods": {"on_each_member's_sign": {"agree": 16, "disagree": 0, "too_close_to_tell": 1}, "on_each_pair's_order": {"agree": 126, "disagree": 0, "too_close_to_tell": 10}}, "PBEsol against r²SCAN": {"on_each_member's_sign": {"agree": 16, "disagree": 0, "too_close_to_tell": 1}, "on_each_pair's_order": {"agree": 126, "disagree": 0, "too_close_to_tell": 10}, "mean_difference": -0.0582, "mean_absolute_difference_as_percent_of_the_mean_size": 5.2, "mean_absolute_difference_in_changes_between_members_as_percent_of_their_mean_size": 8.4}, "RPBE against r²SCAN": {"on_each_member's_sign": {"agree": 16, "disagree": 0, "too_close_to_tell": 1}, "on_each_pair's_order": {"agree": 128, "disagree": 0, "too_close_to_tell": 8}, "mean_difference": 0.136, "mean_absolute_difference_as_percent_of_the_mean_size": 12.1, "mean_absolute_difference_in_changes_between_members_as_percent_of_their_mean_size": 12.8}}}]}